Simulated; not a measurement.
{"material": "F-43m ZnSe(110) on Pnma Sr₃SiO(100)", "family": "junctions of semiconductors and insulators", "design": {"substrate": "Sr3SiO", "film": "ZnSe", "fit": 1}, "method": "One abrupt interface between two stoichiometric slabs in vacuum, at 0 K, with the film strained to the substrate. Indices are on the axes of each space group's standard setting. Each crystal was relaxed beforehand in r²SCAN+rVV10 in VASP. The learned potential PET-MAD ranked its faces and endings, and with D3 chose the arrangement, and but for magnetic metals and some other magnets set the film's thinning and inner displacements and each slab's far face, which DFT holds as they are. r²SCAN+rVV10 in our DFT code (PAW, 480 eV, dipole correction) relaxed up to 6 Å on each side of the interface, and the same atoms of each slab alone, for up to three pairs of endings. The values are those of the pair with the highest work of separation less the cost of its two cuts, which is the potential's less what the bare slabs gain in DFT. Band edges are those of the unstrained bulk crystals in HSE06, plus any spin–orbit shift from r²SCAN in VASP, lined up by the atoms' potentials in each slab's middle, and followed to the interface along any field there.", "check_against_measurements": {"summary": "The valence offsets were compared with published measurements on 103 pairs, whatever face was measured, and the conduction offsets on 40, many of them derived from measured gaps. They were 0.91 and 0.93 eV off (root mean square). Half of the valence offsets were within 0.38 eV, but 19 missed by over 1 eV, and the worst by 3.9 eV. Sorted afterwards, those with a face that is said to be made neutral by a partly filled plane, or with a warning of a field, did no better than predicting no change, and those with a gap of over 6 eV were about 1.2 eV off. The work and the dipole are unchecked. About a fifth of the library was added after this comparison: most of its magnets, ordered alloys and semimetals, every crystal of over 24 atoms, and those with Pr, Nd or a noble gas.", "properties": {"valence offset": {"bar": "missed, with a mean error in a change of 0.92 eV, against a bar of 0.35 and 1.76 for predicting no change", "least_change_taken_as_resolved": "0.95 eV"}, "conduction offset": {"bar": "missed, with a mean error in a change of 0.70 eV, against a bar of 0.35 and 1.42 for predicting no change", "least_change_taken_as_resolved": "0.95 eV"}}}, "known_limit": "Our DFT code often warns that a k-mesh, which is shifted off Γ, lacks the crystal's symmetry. For 107 bulk crystals with that warning, the HSE06 gaps were within 0.1 eV of VASP's. Its effect on the slabs is untested.", "warnings": ["Nothing tests how far the two crystals would react in time, or whether this interface could be grown. Other faces, endings or oxygen contents can give very different values."], "caution": "Some of these results are doubtful; see the notes after them.", "substrate": {"formula": "Sr3SiO", "space_group": "Pnma", "lattice_lengths_A": [7.107, 10.057, 7.12], "face": "(100)", "cells_in_the_ending": 1, "outer_planes_before_relaxing": "Sr₂, Sr₂Si₂O₂ at 1.6 Å", "on_the_relaxed_bare_face": "each element's outermost atom lies at a depth of 0.0 Å for Sr, 1.3 Å for O and 1.5 Å for Si", "hse06_gap_eV": 0.68, "r2scan_rvv10_gap_without_spin_orbit_coupling_eV": 0.47, "spin_orbit_coupling_included": true, "bare_ionisation_energy_eV": 2.04, "bare_electron_affinity_eV": 1.36}, "film": {"formula": "ZnSe", "space_group": "F-43m", "lattice_lengths_A": [5.645, 5.645, 5.645], "face": "(110)", "cells_in_the_ending": 1, "outer_planes_before_relaxing": "ZnSe, ZnSe at 2.0 Å", "on_the_relaxed_bare_face": "each element's outermost atom lies at a depth of 0.0 Å for Se and 0.6 Å for Zn", "note": "The lattice lengths are the unstrained crystal's, and the bare levels the strained film's.", "hse06_gap_eV": 2.34, "r2scan_rvv10_gap_without_spin_orbit_coupling_eV": 1.87, "spin_orbit_coupling_included": true, "bare_ionisation_energy_eV": 6.16, "bare_electron_affinity_eV": 3.82}, "fit": "3 cells of ZnSe(110) on 1 of Sr₃SiO(100), with [1-1-2] along [001], in 71.6 Å² and 130 atoms; the film is strained by +3.0% and +2.9% in the plane and −1.8% along its normal", "values": {"valence_offset_eV": -1.81, "conduction_offset_eV": -0.15, "work_of_separation_J_per_m2": 1.36, "shortest_distance_across_A": 2.21, "interface_dipole_eV": 2.31, "alignment": "staggered (type II), with the lower conduction edge in ZnSe and the higher valence edge in Sr₃SiO"}, "standard_errors": {}, "definitions": {"valence_offset_eV": "The film's valence edge less the substrate's.", "conduction_offset_eV": "The film's conduction edge less the substrate's.", "work_of_separation_J_per_m2": "The energy to part the interface into two relaxed slabs, with the film still strained.", "shortest_distance_across_A": "The shortest distance between an atom of the substrate and one of the film.", "interface_dipole_eV": "How far joining raises the film's levels against the substrate's, from where a common vacuum level puts them."}, "search": ["the learned potential PET-MAD, with D3's dispersion, relaxed 32 placings, and has a work of separation of 1.42 J/m² for this one", "Sr₃SiO ends, before relaxing and in one cell of its face, in Sr₂, Sr₂Si₂O₂ at 1.6 Å", "ZnSe ends, before relaxing and in one cell of its face, in ZnSe, ZnSe at 2.0 Å"], "other_endings": [], "bonding": "shortest distance across 2.21 Å (Zn–Si, the film's atom first); contacts within 1.17 times their covalent radii and 0.7 Å of both atoms' shortest: Zn–Si 2.8 per nm² at 2.21–2.30 Å, Se–Sr 11.2 per nm² at 3.01–3.57 Å, Zn–Sr 1.4 per nm² at 3.68 Å", "structure": {"cell_A": [[7.12, 0.0, 0.0], [0.0, 10.057, 0.0], [0.0, 0.0, 57.6]], "symbols": "Sr Sr Si Sr O O Sr Si Sr Sr Sr Sr Si Sr O O Sr Si Sr Sr Sr Sr Si Sr O O Sr Si Sr Sr Sr Sr Si Sr O O Sr Si Sr Sr Sr Sr Si Sr O O Sr Si Sr Sr Sr Sr Si Sr O O Sr Si Sr Sr Sr Sr Si Sr O O Sr Si Sr Sr Zn Se Zn Se Zn Se Zn Se Zn Se Zn Se Zn Se Zn Se Zn Se Zn Se Zn Se Zn Se Zn Se Zn Se Zn Se Zn Se Zn Se Zn Se Zn Se Zn Se Zn Se Zn Se Zn Se Zn Se Zn Se Zn Se Zn Se Zn Se Zn Se Zn Se", "substrate_atoms": 70, "positions_from_the_learned_potential_A": [[1.29, 0.06, 7.16], [1.29, 4.97, 7.16], [0.22, 7.54, 8.6], [3.93, 2.52, 8.23], [3.38, 0.05, 8.45], [3.38, 4.97, 8.45], [3.5, 7.54, 8.48], [0.12, 2.51, 8.71], [5.57, 9.89, 9.9], [5.58, 5.19, 9.9], [2.04, 0.25, 10.52], [2.04, 4.78, 10.52], [3.63, 7.54, 11.87], [6.74, 2.51, 12.0], [7.11, 0.01, 12.01], [7.11, 5.01, 12.01], [0.33, 7.54, 11.98], [3.57, 2.52, 12.17], [5.16, 9.77, 13.59], [5.16, 5.32, 13.59], [1.6, 0.29, 13.94], [1.6, 4.74, 13.94], [7.1, 7.54, 15.42], [3.96, 2.51, 15.5], [3.56, 0.0, 15.54], [3.56, 5.03, 15.54], [3.16, 7.54, 15.59], [0.02, 2.51, 15.66], [5.52, 9.77, 17.14], [5.52, 5.32, 17.14], [1.96, 0.29, 17.49], [1.96, 4.74, 17.49], [3.58, 7.54, 18.98], [6.72, 2.51, 19.05], [0.0, 0.0, 19.09], [0.0, 5.03, 19.09], [0.4, 7.54, 19.14], [3.54, 2.51, 19.21], [5.16, 9.77, 20.69], [5.16, 5.32, 20.69], [1.6, 0.29, 21.05], [1.6, 4.74, 21.05], [7.1, 7.54, 22.53], [3.96, 2.51, 22.6], [3.56, 0.0, 22.65], [3.56, 5.03, 22.65], [3.16, 7.54, 22.69], [0.02, 2.51, 22.77], [5.52, 9.77, 24.25], [5.52, 5.32, 24.25], [1.96, 0.29, 24.6], [1.96, 4.74, 24.6], [3.58, 7.58, 26.0], [6.78, 2.49, 26.15], [7.11, 10.04, 26.19], [0.03, 5.05, 26.15], [0.39, 7.56, 26.11], [3.52, 2.51, 26.23], [5.12, 9.83, 27.89], [5.12, 5.26, 27.65], [1.47, 0.12, 28.33], [1.54, 4.86, 28.22], [7.03, 7.34, 29.28], [3.57, 2.6, 29.47], [3.47, 10.05, 29.73], [3.68, 5.07, 29.53], [3.27, 7.46, 29.85], [6.71, 2.55, 29.31], [4.34, 0.25, 31.98], [5.55, 4.93, 31.3], [6.04, 6.02, 49.84], [1.0, 7.06, 50.44], [2.14, 6.27, 48.43], [4.48, 7.12, 48.37], [5.71, 6.26, 46.39], [5.68, 3.76, 46.42], [2.14, 6.27, 44.46], [4.48, 7.12, 44.46], [5.7, 6.27, 42.5], [5.66, 3.77, 42.5], [2.14, 6.27, 40.54], [4.48, 7.12, 40.53], [5.7, 6.27, 38.58], [5.66, 3.77, 38.57], [2.12, 6.24, 36.66], [4.44, 7.13, 36.64], [5.6, 6.18, 34.75], [5.7, 3.76, 34.45], [2.34, 5.87, 33.16], [4.28, 7.25, 32.76], [1.29, 9.37, 49.84], [3.38, 0.36, 50.44], [4.51, 9.62, 48.43], [6.85, 0.42, 48.37], [0.96, 9.61, 46.39], [0.93, 7.12, 46.42], [4.51, 9.62, 44.46], [6.85, 0.42, 44.46], [0.95, 9.62, 42.5], [0.92, 7.12, 42.5], [4.51, 9.62, 40.54], [6.85, 0.42, 40.53], [0.95, 9.62, 38.58], [0.92, 7.12, 38.57], [4.56, 9.61, 36.68], [6.87, 0.43, 36.61], [1.12, 9.56, 34.83], [0.84, 7.03, 34.64], [0.11, 8.58, 31.11], [0.21, 0.24, 32.68], [3.67, 2.67, 49.84], [5.75, 3.71, 50.44], [6.89, 2.91, 48.43], [2.11, 3.77, 48.37], [3.33, 2.91, 46.39], [3.3, 0.41, 46.42], [6.88, 2.91, 44.46], [2.1, 3.77, 44.46], [3.32, 2.91, 42.5], [3.29, 0.42, 42.5], [6.88, 2.91, 40.54], [2.1, 3.77, 40.53], [3.32, 2.91, 38.58], [3.29, 0.42, 38.57], [6.84, 2.96, 36.55], [2.08, 3.78, 36.6], [3.39, 2.89, 34.76], [3.35, 0.44, 34.77], [0.61, 2.28, 31.36], [2.49, 3.54, 32.49]], "relaxed_positions_A": [[1.29, 0.06, 7.16], [1.29, 4.97, 7.16], [0.22, 7.54, 8.6], [3.93, 2.52, 8.23], [3.38, 0.05, 8.45], [3.38, 4.97, 8.45], [3.5, 7.54, 8.48], [0.12, 2.51, 8.71], [5.57, 9.89, 9.9], [5.58, 5.19, 9.9], [2.04, 0.25, 10.52], [2.04, 4.78, 10.52], [3.63, 7.54, 11.87], [6.74, 2.51, 12.0], [7.11, 0.01, 12.01], [7.11, 5.01, 12.01], [0.33, 7.54, 11.98], [3.57, 2.52, 12.17], [5.16, 9.77, 13.59], [5.16, 5.32, 13.59], [1.6, 0.29, 13.94], [1.6, 4.74, 13.94], [7.1, 7.54, 15.42], [3.96, 2.51, 15.5], [3.56, 0.0, 15.54], [3.56, 5.03, 15.54], [3.16, 7.54, 15.59], [0.02, 2.51, 15.66], [5.52, 9.77, 17.14], [5.52, 5.32, 17.14], [1.96, 0.29, 17.49], [1.96, 4.74, 17.49], [3.58, 7.54, 18.98], [6.72, 2.51, 19.05], [0.0, 0.0, 19.09], [0.0, 5.03, 19.09], [0.4, 7.54, 19.14], [3.54, 2.51, 19.21], [5.16, 9.77, 20.69], [5.16, 5.32, 20.69], [1.6, 0.29, 21.05], [1.6, 4.74, 21.05], [7.1, 7.54, 22.53], [3.96, 2.51, 22.6], [3.56, 0.0, 22.65], [3.56, 5.03, 22.65], [3.16, 7.54, 22.69], [0.02, 2.51, 22.77], [5.52, 9.77, 24.25], [5.52, 5.32, 24.25], [1.96, 0.29, 24.6], [1.96, 4.74, 24.6], [3.56, 7.57, 26.09], [6.8, 2.49, 26.14], [7.12, 10.04, 26.2], [0.03, 5.04, 26.14], [0.35, 7.56, 26.1], [3.52, 2.51, 26.27], [5.12, 9.88, 27.9], [5.12, 5.21, 27.66], [1.5, 0.1, 28.3], [1.56, 4.9, 28.19], [6.97, 7.34, 29.3], [3.52, 2.59, 29.52], [3.48, 10.06, 29.75], [3.68, 5.06, 29.55], [3.32, 7.47, 29.82], [6.71, 2.55, 29.35], [4.42, 0.23, 31.97], [5.54, 4.95, 31.29], [6.05, 6.02, 49.85], [1.02, 7.06, 50.46], [2.15, 6.26, 48.45], [4.49, 7.12, 48.39], [5.72, 6.26, 46.41], [5.69, 3.76, 46.44], [2.15, 6.26, 44.47], [4.49, 7.12, 44.47], [5.71, 6.26, 42.51], [5.68, 3.77, 42.51], [2.15, 6.26, 40.55], [4.49, 7.12, 40.55], [5.71, 6.26, 38.59], [5.68, 3.77, 38.59], [2.12, 6.23, 36.67], [4.45, 7.13, 36.67], [5.58, 6.19, 34.75], [5.71, 3.76, 34.49], [2.32, 5.91, 33.16], [4.28, 7.25, 32.81], [1.31, 9.37, 49.85], [3.39, 0.35, 50.46], [4.53, 9.61, 48.45], [6.86, 0.42, 48.39], [0.97, 9.61, 46.41], [0.94, 7.11, 46.44], [4.52, 9.61, 44.47], [6.86, 0.42, 44.47], [0.96, 9.61, 42.51], [0.93, 7.12, 42.51], [4.52, 9.61, 40.55], [6.86, 0.42, 40.55], [0.96, 9.61, 38.59], [0.93, 7.12, 38.59], [4.58, 9.62, 36.68], [6.89, 0.43, 36.64], [1.14, 9.55, 34.85], [0.84, 7.03, 34.69], [0.17, 8.54, 31.14], [0.3, 0.22, 32.69], [3.68, 2.66, 49.85], [5.76, 3.71, 50.46], [6.9, 2.91, 48.45], [2.12, 3.77, 48.39], [3.34, 2.91, 46.41], [3.32, 0.41, 46.44], [6.9, 2.91, 44.47], [2.12, 3.77, 44.47], [3.34, 2.91, 42.51], [3.3, 0.42, 42.51], [6.9, 2.91, 40.55], [2.12, 3.77, 40.55], [3.34, 2.91, 38.59], [3.3, 0.42, 38.59], [6.85, 2.96, 36.54], [2.1, 3.77, 36.64], [3.4, 2.89, 34.76], [3.38, 0.45, 34.79], [0.61, 2.28, 31.39], [2.49, 3.58, 32.53]], "largest_force_eV_per_A": 0.032}, "notes_on_the_results": {"warnings": ["The joined cell has rearranged, moving an atom of Sr in Sr₃SiO by 1.4 Å and an atom of Zn in ZnSe by 3.4 Å, and another search could end elsewhere.", "The crystals have begun to react or mix, and the values include that. These atoms have lost at least half of their shortest bonds to their own crystal, and are bonded to the other: 1 Zn of ZnSe (from Se to Si)."]}, "run_times": ["structure search with the learned potential PET-MAD and D3 (130 atoms): 334 s on 16 vCPUs (AMD EPYC).", "r²SCAN+rVV10 potentials and edges of a bulk crystal in our DFT code, 2 runs (2 to 20 atoms): 5 to 8 s each on 16 vCPUs (AMD EPYC, Intel Xeon).", "HSE06 band edges of a bulk crystal in our DFT code (20 atoms): 11 s on 60 vCPUs (AMD EPYC).", "HSE06 band edges of a bulk crystal in our DFT code (2 atoms): 6 s on 16 vCPUs (AMD EPYC).", "r²SCAN+rVV10 relaxation of a slab in our DFT code, 3 runs (60 to 130 atoms): 36 to 284 s each on 16 vCPUs (AMD EPYC, Intel Xeon).", "r²SCAN+rVV10 single point of a slab in our DFT code, 3 runs (60 to 130 atoms): 43 to 353 s each on 16 vCPUs (AMD EPYC, Intel Xeon)."]}